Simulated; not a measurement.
{"title": "A molecule parts over two of the surface's atoms (the etchant: HCl; the proton's relay: none; the surface: InP(100)-(2×2), ending in P dimers with one H each; the earlier steps: 1 × HCl on one P; the atoms to which its halves are drawn: In and PH₂)", "sort": "a molecule parts over two of the surface's atoms", "series": [{"series": "A molecule parts over two of the surface's atoms (the etchant: HX; the proton's relay: none; the surface: InP(100)-(2×2), ending in P dimers with one H each; the earlier steps: 1 × HX on one P; the atoms to which its halves are drawn: In and PH₂)", "what_changes": "the halogen X", "here": "Cl"}], "method": "The structures were to be converged with r²SCAN+rVV10 on a slab, in the DFT code, after any search for them with a learned potential.", "no_result": "The step wasn't searched, since the relaxed surface has no open In and PH₂ side by side at the reacting atom. That is a limit of the search, and doesn't show that the step can't happen.", "run_times": ["search for the lowest product with the learned potential PET-MAD and D3(BJ) (82 atoms): 207 s on 16 vCPUs (AMD EPYC).", "r²SCAN+rVV10 relaxation, with the learned potential PET-MAD choosing the steps, 4 runs (80 to 82 atoms): 129 to 351 s each on 16 vCPUs (AMD EPYC, Intel Xeon, Intel Xeon Platinum 8488C).", "r²SCAN+rVV10 single point, with a search for lower electronic states, 4 runs (80 to 82 atoms): 95 to 311 s each on 16 vCPUs (AMD EPYC, Intel Xeon).", "r²SCAN+rVV10 relaxation of a molecule in the DFT code, with the learned potential PET-MAD choosing the steps (2 atoms): 11 s on 8 vCPUs (AMD EPYC).", "r²SCAN+rVV10 single point of a molecule in the DFT code, with a search for lower electronic states (2 atoms): 14 s on 8 vCPUs (AMD EPYC).", "relaxations with the learned potential PET-MAD and D3(BJ) (82 atoms): 88 s on 8 vCPUs (Intel Xeon)."]}